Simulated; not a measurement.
{"series": "The dislocations of 3C-SiC, each in its lowest form found", "what_changes": "the dislocation", "about": "These values are gathered from the members' own records, and the series may have further members that aren't given here. A pair of members is compared in the methods that have both. The methods disagree on it if two put it in opposite orders, each by more than any stated margin, and it's otherwise too close to tell if one is within that margin. Signs are counted likewise. A percentage is null where the mean size is within the margin. Agreement between methods doesn't show that they're right.", "quantities": [{"quantity": "the excess energy in that array, in eV for each Å of line", "methods_and_checks": ["Plane-wave PAW DFT, on periodic arrays of dislocations 1 to 4 nm apart. r²SCAN relaxed the structures, and the other methods are single points. This kind of calculation missed its check against measurements. Only 4 of 11 HSE06 level depths were within a factor of 1.5 (median error 61%), and those of partials in CdTe, ZnSe and GaN, which charge each other in these cells, were 680–850% too deep. r²SCAN matched 9 of 11 imaged forms, no better than guessing, missing AlN's edge and GaN's mixed core. Two spacings in CdTe were 1% and 11% too wide. Energies and bond lengths are unchecked."], "members": [{"member": "30° Shockley partial", "r²SCAN": 0.959, "HSE06": 0.946, "dielectric-dependent r²SCAN hybrid": 0.991}, {"member": "90° Shockley partial", "r²SCAN": 1.337, "HSE06": 1.314, "dielectric-dependent r²SCAN hybrid": 1.373}, {"member": "Frank partial of interstitial type", "note": "In r²SCAN this cell has little or no gap, so its energy and structure may depend on the few k-points along the line, and a hybrid's gap or moments there can be false. The DFT code warned of gap_may_close in HSE06 and the dielectric-dependent r²SCAN hybrid.", "r²SCAN": 2.628, "HSE06": 2.63, "dielectric-dependent r²SCAN hybrid": 2.722}, {"member": "Frank partial of vacancy type", "note": "In r²SCAN this cell has little or no gap, so its energy and structure may depend on the few k-points along the line, and a hybrid's gap or moments there can be false. A core is split or spread over 6 Å, so its parts lie nearer to the other dislocation than its middle does, and its energy depends on this cell more than a compact one's.", "r²SCAN": 2.354, "HSE06": 2.355, "dielectric-dependent r²SCAN hybrid": 2.434}, {"member": "perfect screw dislocation", "note": "A core is split or spread over 6 Å, so its parts lie nearer to the other dislocation than its middle does, and its energy depends on this cell more than a compact one's. The lowest form here is split into two 30° partials, side by side. ", "r²SCAN": 1.943, "HSE06": 1.92, "dielectric-dependent r²SCAN hybrid": 2.007}, {"member": "perfect 60° dislocation", "r²SCAN": 2.444, "HSE06": 2.442, "dielectric-dependent r²SCAN hybrid": 2.514}, {"member": "Lomer edge dislocation", "note": "So whatever happens over about 5 Å from a core may owe more to the cell than to a lone dislocation.", "r²SCAN": 2.503, "HSE06": 2.494, "dielectric-dependent r²SCAN hybrid": 2.57}], "agreement": {"margin": 0.005, "all methods": {"on_each_member's_sign": {"agree": 7, "disagree": 0}, "on_each_pair's_order": {"agree": 21, "disagree": 0}}, "HSE06 against r²SCAN": {"on_each_member's_sign": {"agree": 7, "disagree": 0}, "on_each_pair's_order": {"agree": 21, "disagree": 0}, "mean_difference": -0.00957, "mean_absolute_difference_as_percent_of_the_mean_size": 0.5, "mean_absolute_difference_in_changes_between_members_as_percent_of_their_mean_size": 1.7}, "dielectric-dependent r²SCAN hybrid against r²SCAN": {"on_each_member's_sign": {"agree": 7, "disagree": 0}, "on_each_pair's_order": {"agree": 21, "disagree": 0}, "mean_difference": 0.0633, "mean_absolute_difference_as_percent_of_the_mean_size": 3.1, "mean_absolute_difference_in_changes_between_members_as_percent_of_their_mean_size": 3.6}}}, {"quantity": "how far the array's Kohn–Sham gap lies below the crystal's, in eV", "methods_and_checks": ["Plane-wave PAW DFT, on periodic arrays of dislocations 1 to 4 nm apart. r²SCAN relaxed the structures, and the other methods are single points. This kind of calculation missed its check against measurements. Only 4 of 11 HSE06 level depths were within a factor of 1.5 (median error 61%), and those of partials in CdTe, ZnSe and GaN, which charge each other in these cells, were 680–850% too deep. r²SCAN matched 9 of 11 imaged forms, no better than guessing, missing AlN's edge and GaN's mixed core. Two spacings in CdTe were 1% and 11% too wide. Energies and bond lengths are unchecked."], "members": [{"member": "30° Shockley partial", "r²SCAN": 0.36, "HSE06": 0.4, "dielectric-dependent r²SCAN hybrid": 0.41}, {"member": "90° Shockley partial", "r²SCAN": 0.47, "HSE06": 0.49, "dielectric-dependent r²SCAN hybrid": 0.5}, {"member": "Frank partial of interstitial type", "note": "In r²SCAN this cell has little or no gap, so its energy and structure may depend on the few k-points along the line, and a hybrid's gap or moments there can be false. The DFT code warned of gap_may_close in HSE06 and the dielectric-dependent r²SCAN hybrid.", "r²SCAN": 1.72, "HSE06": 2.06, "dielectric-dependent r²SCAN hybrid": 2.28}, {"member": "Frank partial of vacancy type", "note": "In r²SCAN this cell has little or no gap, so its energy and structure may depend on the few k-points along the line, and a hybrid's gap or moments there can be false. A core is split or spread over 6 Å, so its parts lie nearer to the other dislocation than its middle does, and its energy depends on this cell more than a compact one's.", "r²SCAN": 1.72, "HSE06": 1.9, "dielectric-dependent r²SCAN hybrid": 1.88}, {"member": "perfect screw dislocation", "note": "A core is split or spread over 6 Å, so its parts lie nearer to the other dislocation than its middle does, and its energy depends on this cell more than a compact one's. The lowest form here is split into two 30° partials, side by side. ", "r²SCAN": 0.32, "HSE06": 0.35, "dielectric-dependent r²SCAN hybrid": 0.37}, {"member": "perfect 60° dislocation", "r²SCAN": 1.09, "HSE06": 1.18, "dielectric-dependent r²SCAN hybrid": 1.2}, {"member": "Lomer edge dislocation", "note": "So whatever happens over about 5 Å from a core may owe more to the cell than to a lone dislocation.", "r²SCAN": 0.4, "HSE06": 0.39, "dielectric-dependent r²SCAN hybrid": 0.42}], "agreement": {"margin": 0.03, "all methods": {"on_each_member's_sign": {"agree": 7, "disagree": 0}, "on_each_pair's_order": {"agree": 19, "disagree": 0, "too_close_to_tell": 2}}, "HSE06 against r²SCAN": {"on_each_member's_sign": {"agree": 7, "disagree": 0}, "on_each_pair's_order": {"agree": 19, "disagree": 0, "too_close_to_tell": 2}, "mean_difference": 0.0986, "mean_absolute_difference_as_percent_of_the_mean_size": 11.7, "mean_absolute_difference_in_changes_between_members_as_percent_of_their_mean_size": 18.8}, "dielectric-dependent r²SCAN hybrid against r²SCAN": {"on_each_member's_sign": {"agree": 7, "disagree": 0}, "on_each_pair's_order": {"agree": 19, "disagree": 0, "too_close_to_tell": 2}, "mean_difference": 0.14, "mean_absolute_difference_as_percent_of_the_mean_size": 16.1, "mean_absolute_difference_in_changes_between_members_as_percent_of_their_mean_size": 25.5}}}]}